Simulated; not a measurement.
{"formula": "Fr3As2Br9", "space_group": "P-3m1", "property": "effective masses", "method": {"name": "r²SCAN+rVV10 without spin–orbit coupling or phonons, as the bare bands' conductivity masses, averaged over each edge's carriers at 300 K", "program": "The DFT code and BoltzTraP2 26.3.1", "known_error": "In our tests against HSE06 with spin–orbit coupling, r²SCAN's mean masses were 8% off for the electrons of 12 semiconductors and 13% off for the holes of nine, which were mostly too light."}, "notes": ["A carrier's mass is the harmonic mean over directions.", "The distance to the next band is the least at one k-point, among the states within 0.1 eV of the edge.", "Spin–orbit coupling on its heavy atoms can change the masses markedly.", "The remaining notes are on the crystal's structure and ground state.", "Nearly all the compounds of Fr from which the hull is built are copies of like elements' compounds, so a missing competing phase is likelier than usual.", "The gap of a halide in r²SCAN+rVV10 is typically 25 to 35% too narrow, by our tests."], "values": {"electron_mass_mₑ": 0.4, "electron_masses_by_direction_mₑ": {"in the ab plane": 0.37, "along c": 0.47}, "electron_density_of_states_mass_mₑ": 0.44, "effective_density_of_conduction_states_at_300_K_per_cm3": 7.4e+18, "conduction_bottom_at": "Γ", "distance_to_the_next_conduction_band_eV": 0.58, "hole_mass_mₑ": 1.2, "hole_masses_by_direction_mₑ": {"in the ab plane": 2.7, "along c": 0.58}, "hole_density_of_states_mass_mₑ": 2.6, "effective_density_of_valence_states_at_300_K_per_cm3": 1.1e+20, "valence_top_at": "Γ", "distance_to_the_next_valence_band_eV": 0.49}, "structure": {"cell": {"a": 7.707, "c": 9.436}, "sites": [["Fr", "1a", 0, 0, 0], ["Fr", "2d", "1/3", "2/3", 0.3247], ["As", "2d", "1/3", "2/3", 0.8126], ["Br", "3e", 0.5, 0, 0], ["Br", "6i", 0.1751, 0.8249, 0.6694]], "relaxed_in": "r²SCAN+rVV10", "starting_structure": "a guess, made by putting other elements into another crystal's structure, with its cell estimated from like compounds, by learned potentials and a fit to DFT's volumes"}, "ground_state": {"method": "r²SCAN+rVV10", "program": "dft", "energy_above_hull_meV_per_atom": 0, "magnetic_order": "none"}, "run_times": {"this_property": ["r²SCAN+rVV10 single point with band energies, 5 runs (14 atoms, 18 k-points): from 12 s (bands at 20 k-points) to 74 s (bands at 320 k-points) on 16 vCPUs (Intel Xeon), summing to 3.4 min.", "r²SCAN+rVV10 single point with band energies (14 atoms, 18 k-points, bands at 1 k-point): 33 s on 4 vCPUs (Intel Xeon).", "BoltzTraP2, band interpolation and Boltzmann transport (14 atoms, 5 bands, 244 irreducible k-points): 4 s on 4 vCPUs (AMD EPYC).", "Together these used 56 vCPU-minutes."]}}